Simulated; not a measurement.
{"formula": "Mg2Ni3Ga", "space_group": "P6_3/mmc", "property": "plasma frequency and Fermi velocity", "method": {"name": "r²SCAN", "program": "The DFT code and BoltzTraP2 26.3.1", "known_error": "In our tests on 28 metals, its plasma frequencies missed the measured ones by 13% in the median and were mostly too high, most of all in the magnets Fe and FeSn, at 1.7 and 2.6 times the measured."}, "notes": ["BoltzTraP2 interpolated the bands from 630 irreducible k-points. The sums over the Fermi surface are at 300 K, without spin–orbit coupling. The plasma frequency is Drude's, unscreened. All electrons are taken to have one mean free path λ, which isn't calculated. Correlations that make electrons heavier are left out."], "values": {"plasma_frequency_eV": 4.74, "rms_fermi_velocity_1e5_m_per_s": 5.1, "resistivity_times_mean_free_path_1e-16_ohm_m2": 11.5, "lowest_plasma_frequency_eV": 3.51, "highest_plasma_frequency_eV": 6.53, "resistivity_times_mean_free_path_along_best_axis_1e-16_ohm_m2": 6.19, "resistivity_times_mean_free_path_along_worst_axis_1e-16_ohm_m2": 20.1}, "structure": {"cell": {"a": 4.973, "c": 7.553}, "sites": [["Mg", "4f", "1/3", "2/3", 0.0655], ["Ni", "6h", 0.8274, 0.6548, 0.25], ["Ga", "2a", 0, 0, 0]], "relaxed_in": "r²SCAN", "starting_structure": "a guess, made by putting other elements into another crystal's structure, and relaxing or resizing it with learned potentials"}, "ground_state": {"method": "r²SCAN", "program": "dft", "energy_above_hull_meV_per_atom": 0, "magnetic_order": "none"}, "notes_on_the_results": {"notes": ["The plasma frequency is 3.51 eV in the ab plane and 6.53 along c, with a root mean square of 4.74. On their own k-mesh, these sums have 0.45 states per eV and atom at the Fermi level.", "The resistivity times λ is 20.1 × 10⁻¹⁶ Ω m² in the ab plane and 6.19 along c, with a harmonic mean of 11.5."]}, "run_times": {"this_property": ["r²SCAN single point with band energies (12 atoms, 384 k-points, bands at 56 k-points): 22 s on 4 vCPUs (Intel Xeon).", "r²SCAN single point with band energies, 6 runs (12 atoms, 384 k-points): from 13 s (bands at 105 k-points) to 34 s (bands at 320 k-points) on 16 vCPUs, summing to 1.9 min.", "BoltzTraP2, band interpolation and Boltzmann transport, 4 runs (12 atoms, 8 bands): from 4 s (56 irreducible k-points) to 9 s (630 irreducible k-points) on 4 vCPUs (AMD EPYC), summing to 23 s.", "Together these used 34 vCPU-minutes."]}}